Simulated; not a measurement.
{"material": "P3₁21 BiPO₄(10-10) on F-43m AlAs(110)", "family": "junctions of semiconductors and insulators", "design": {"substrate": "AlAs", "film": "BiPO4", "fit": 1}, "method": "One abrupt interface between two stoichiometric slabs in vacuum, at 0 K, with the film strained to the substrate. Indices are on the axes of each space group's standard setting. Each crystal was relaxed beforehand in r²SCAN+rVV10 in VASP. The learned potential PET-MAD ranked its faces and endings, and with D3 chose the arrangement, and but for magnetic metals and some other magnets set the film's thinning and inner displacements and each slab's far face, which DFT holds as they are. r²SCAN+rVV10 in our DFT code (PAW, 480 eV, dipole correction) relaxed up to 6 Å on each side of the interface, and the same atoms of each slab alone, for up to three pairs of endings. The values are those of the pair with the highest work of separation less the cost of its two cuts, which is the potential's less what the bare slabs gain in DFT. A further search with PET-MAD and D3 then tried BiPO₄(10-10) with further neutral cuts. Its best pair of endings was relaxed in the same way, with its next if that was within 0.5 J/m², unless the potential put them over 1.5 J/m² behind the first search's best. They're ranked against single points of the first search's leading pair on that build, whose relaxed bare substrate they use where they share it. In that ranking the cuts' costs are from the bare slabs' DFT energies. Any lead of under 0.4 J/m² then counts as a tie, as does one against a further pair that rests on the cost of a slab whose two faces are unlike. Band edges are those of the unstrained bulk crystals in HSE06, plus any spin–orbit shift, lined up by the atoms' potentials in each slab's middle, and followed to the interface along any field there. The spin–orbit shifts of BiPO₄ are HSE06's own, on that build. They're how far the whole zone's edges move, against the mean potential, when the coupling is turned on. The spin–orbit shifts of AlAs are from r²SCAN in VASP.", "check_against_measurements": {"summary": "The valence offsets were compared with published measurements on 103 pairs, whatever face was measured, and the conduction offsets on 40, many of them derived from measured gaps. They were 0.91 and 0.93 eV off (root mean square). Half of the valence offsets were within 0.38 eV, but 19 missed by over 1 eV, and the worst by 3.9 eV. Sorted afterwards, those with a face that is said to be made neutral by a partly filled plane, or with a warning of a field, did no better than predicting no change, and those with a gap of over 6 eV were about 1.2 eV off. The work and the dipole are unchecked. About a fifth of the library was added after this comparison: most of its magnets, ordered alloys and semimetals, every crystal of over 24 atoms, and those with Pr, Nd or a noble gas.", "properties": {"valence offset": {"bar": "missed, with a mean error in a change of 0.92 eV, against a bar of 0.35 and 1.76 for predicting no change", "least_change_taken_as_resolved": "0.95 eV"}, "conduction offset": {"bar": "missed, with a mean error in a change of 0.70 eV, against a bar of 0.35 and 1.42 for predicting no change", "least_change_taken_as_resolved": "0.95 eV"}}}, "known_limit": "Our DFT code often warns that a k-mesh, which is shifted off Γ, lacks the crystal's symmetry. For 107 bulk crystals with that warning, the HSE06 gaps were within 0.1 eV of VASP's. Its effect on the slabs is untested.", "warnings": ["Nothing tests how far the two crystals would react in time, or whether this interface could be grown. Other faces, endings or oxygen contents can give very different values."], "caution": "Some of these results are doubtful; see the notes after them.", "substrate": {"formula": "AlAs", "space_group": "F-43m", "lattice_lengths_A": [5.667, 5.667, 5.667], "face": "(110)", "cells_in_the_ending": 1, "outer_planes_before_relaxing": "AlAs, AlAs at 2.0 Å", "on_the_relaxed_bare_face": "each element's outermost atom lies at a depth of 0.0 Å for As and 0.7 Å for Al", "hse06_gap_eV": 1.98, "r2scan_rvv10_gap_without_spin_orbit_coupling_eV": 1.75, "spin_orbit_coupling_included": true, "bare_ionisation_energy_eV": 5.74, "bare_electron_affinity_eV": 3.76}, "film": {"formula": "BiPO4", "space_group": "P3_121", "lattice_lengths_A": [6.953, 6.953, 6.444], "face": "(10-10)", "cells_in_the_ending": 1, "outer_planes_before_relaxing": "O₂, BiP at 0.9 Å, O₂ at 1.8 Å, O at 2.4 Å", "on_the_relaxed_bare_face": "each element's outermost atom lies at a depth of 0.0 Å for O, 0.9 Å for P and 1.0 Å for Bi", "note": "The lattice lengths are the unstrained crystal's, and the bare levels the strained film's.", "hse06_gap_eV": 4.91, "r2scan_rvv10_gap_without_spin_orbit_coupling_eV": 4.89, "spin_orbit_coupling_included": true, "bare_ionisation_energy_eV": 8.75, "bare_electron_affinity_eV": 3.84}, "fit": "3 cells of BiPO₄(10-10) on 6 of AlAs(110), in 136.3 Å² and 270 atoms; the film is strained by +1.6% and −0.2% in the plane and −0.2% along its normal", "values": {"valence_offset_eV": -3.1, "conduction_offset_eV": -0.17, "work_of_separation_J_per_m2": 1.14, "shortest_distance_across_A": 1.79, "interface_dipole_eV": -0.09, "alignment": "staggered (type II), with the lower conduction edge in BiPO₄ and the higher valence edge in AlAs"}, "standard_errors": {"work_of_separation_J_per_m2": 0.14, "valence_offset_eV": 0.14, "conduction_offset_eV": 0.14, "interface_dipole_eV": 0.14}, "definitions": {"valence_offset_eV": "The film's valence edge less the substrate's.", "conduction_offset_eV": "The film's conduction edge less the substrate's.", "work_of_separation_J_per_m2": "The energy to part the interface into two relaxed slabs, with the film still strained.", "shortest_distance_across_A": "The shortest distance between an atom of the substrate and one of the film.", "interface_dipole_eV": "How far joining raises the film's levels against the substrate's, from where a common vacuum level puts them.", "standard_errors": "Rough allowances for tied endings, a field in a slab, charge in r²SCAN's bands or a semimetal's gap on the k-mesh. They aren't statistical, and leave out the method's own error."}, "search": ["the learned potential PET-MAD, with D3's dispersion, relaxed 32 placings in its first search and 64 more in its further one, and has a work of separation of 0.98 J/m² for the reported placing", "AlAs ends, before relaxing and in one cell of its face, in AlAs, AlAs at 2.0 Å", "BiPO₄ ends, before relaxing and in one cell of its face, in O₂, BiP at 0.9 Å, O₂ at 1.8 Å, O at 2.4 Å", "BiPO₄ is chiral, and the search may have laid it in either hand"], "other_endings": ["in the same DFT with BiPO₄ ending in O, O₂ at 0.9 Å, BiP at 1.3 Å, BiO₂ at 1.6 Å, which ranks 0.28 J/m² behind: valence offset −2.82 eV, conduction offset +0.11 eV, dipole +0.18 eV and work of separation 0.86 J/m², with a bare ionisation energy of 8.74 eV for BiPO₄ and O–Al nearest across (its joined cell's furthest atom, of O, moved 1.91 Å; less sure, for a rearranged joined cell)", "in the same functional, on the earlier build, with BiPO₄ ending in O, BiO at 0.8 Å, PO at 1.3 Å, O at 2.4 Å (the cut goes through a plane of Bi₂PO₂, and leaves it partly filled, with BiPO), which ranks 0.44 J/m² behind: valence offset −2.76 eV, conduction offset +0.17 eV, dipole +0.49 eV and work of separation 0.73 J/m², with a bare ionisation energy of 8.99 eV for BiPO₄ and O–Al nearest across (its joined cell's furthest atom, of O, moved 3.47 Å; less sure, for a rearranged joined cell and a rearranged bare slab)"], "bonding": "shortest distance across 1.79 Å (O–Al, the film's atom first); contacts within 1.17 times their covalent radii and 0.7 Å of both atoms' shortest: O–Al 4.4 per nm² at 1.79–1.83 Å, Bi–As 2.9 per nm² at 2.75–2.94 Å", "structure": {"cell_A": [[4.007, 5.667, 0.0], [-16.029, 11.334, 0.0], [0.0, 0.0, 50.4]], "symbols": "Al As Al As Al As Al As Al As Al As Al As Al As Al As Al As Al As Al As Al As Al As Al As Al As Al As Al As Al As Al As Al As Al As Al As Al As Al As Al As Al As Al As Al As Al As Al As Al As Al As Al As Al As Al As Al As Al As Al As Al As Al As Al As Al As Al As Al As Al As Al As Al As Al As Al As Al As Al As Al As Al As O O O P Bi O O Bi P O O O O O Bi P O O O O O P Bi O O Bi P O O O O O Bi P O O O O O P Bi O O Bi P O O O O O Bi P O O O O O P Bi O O Bi P O O O O O Bi P O O O O O P Bi O O Bi P O O O O O Bi P O O O O O P Bi O O Bi P O O O O O Bi P O O O O O P Bi O O Bi P O O O O O Bi P O O O O O P Bi O O Bi P O O O O O Bi P O O O O O P Bi O O Bi P O O O O O Bi P O O", "substrate_atoms": 108, "positions_from_the_learned_potential_A": [[-12.03, 10.91, 8.35], [-10.02, 15.41, 7.67], [-10.02, 14.18, 9.79], [-12.02, 12.76, 9.9], [-12.02, 11.32, 11.91], [-10.02, 15.56, 11.87], [-10.02, 14.17, 13.89], [-12.02, 12.75, 13.89], [-12.02, 11.33, 15.89], [-14.03, 9.92, 15.89], [-10.02, 14.17, 17.9], [-12.02, 12.75, 17.9], [-11.97, 11.32, 19.92], [-14.05, 9.97, 19.9], [-10.08, 14.32, 21.98], [-11.91, 12.66, 21.97], [-11.66, 11.23, 24.04], [-14.07, 10.25, 23.99], [-4.01, 10.91, 8.35], [-6.01, 9.75, 7.67], [-6.01, 8.52, 9.79], [-8.02, 7.09, 9.9], [-4.01, 11.32, 11.91], [-6.01, 9.89, 11.87], [-6.01, 8.5, 13.89], [-8.01, 7.08, 13.89], [-8.01, 5.67, 15.89], [-6.01, 9.92, 15.89], [-6.01, 8.5, 17.9], [-8.01, 7.08, 17.9], [-3.96, 11.29, 19.86], [-6.02, 9.95, 19.86], [-6.0, 8.47, 21.81], [-7.99, 7.07, 21.83], [-3.89, 10.93, 23.44], [-6.15, 10.06, 23.65], [-8.02, 10.91, 8.35], [-10.02, 9.75, 7.67], [-10.02, 8.52, 9.79], [-8.02, 12.76, 9.9], [-8.01, 11.32, 11.91], [-10.02, 9.89, 11.87], [-10.02, 8.5, 13.89], [-8.01, 12.75, 13.89], [-8.01, 11.33, 15.89], [-10.02, 9.92, 15.89], [-10.02, 8.5, 17.9], [-8.01, 12.75, 17.9], [-8.06, 11.35, 19.88], [-10.0, 9.87, 19.89], [-10.03, 8.48, 21.93], [-8.1, 12.86, 21.77], [-8.29, 11.31, 23.6], [-9.92, 9.57, 24.04], [-4.01, 5.24, 8.35], [-2.01, 9.75, 7.67], [-2.0, 8.52, 9.79], [-4.01, 7.09, 9.9], [-4.01, 5.65, 11.91], [-2.0, 9.89, 11.87], [-2.0, 8.5, 13.89], [-4.01, 7.08, 13.89], [-4.01, 5.67, 15.89], [-6.01, 4.25, 15.89], [-2.0, 8.5, 17.9], [-4.01, 7.08, 17.9], [-3.97, 5.68, 19.9], [-5.96, 4.22, 19.92], [-1.87, 8.5, 21.99], [-3.95, 7.16, 21.85], [-3.94, 5.83, 23.9], [-5.83, 4.2, 24.06], [-12.03, 16.57, 8.35], [2.0, 4.08, 7.67], [2.0, 2.85, 9.79], [-0.0, 1.43, 9.9], [-12.02, 16.99, 11.91], [2.0, 4.22, 11.87], [2.0, 2.83, 13.89], [0.0, 1.42, 13.89], [0.0, 0.0, 15.89], [2.0, 4.25, 15.89], [2.0, 2.83, 17.9], [0.0, 1.42, 17.9], [3.94, 5.67, 19.91], [1.99, 4.19, 19.89], [-13.97, 13.96, 21.8], [-0.12, 1.47, 21.87], [3.66, 5.67, 23.8], [2.15, 3.78, 23.82], [-0.0, 5.24, 8.35], [-2.01, 4.08, 7.67], [-2.0, 2.85, 9.79], [-0.0, 7.09, 9.9], [0.0, 5.65, 11.91], [-2.0, 4.22, 11.87], [-2.0, 2.83, 13.89], [-0.0, 7.08, 13.89], [-0.0, 5.67, 15.89], [-2.0, 4.25, 15.89], [-2.0, 2.83, 17.9], [0.0, 7.08, 17.9], [-0.0, 5.66, 19.94], [-2.01, 4.24, 19.91], [-2.11, 2.94, 22.03], [0.05, 6.96, 22.01], [0.09, 5.09, 23.77], [-2.12, 4.18, 24.13], [-7.23, 9.76, 42.73], [-9.0, 7.13, 42.24], [-10.17, 13.59, 41.82], [-11.63, 13.1, 41.62], [-8.72, 11.01, 41.43], [-7.38, 12.96, 41.32], [-11.52, 11.59, 41.39], [-12.9, 9.59, 41.11], [-9.91, 7.64, 41.12], [-9.87, 9.14, 40.86], [-6.94, 10.04, 40.36], [-9.3, 6.85, 39.88], [-8.84, 11.59, 39.23], [-9.34, 14.13, 39.04], [-6.2, 11.13, 38.28], [-9.0, 12.81, 38.31], [-7.65, 12.93, 37.57], [-10.2, 12.61, 37.37], [-9.01, 6.75, 36.89], [-6.88, 10.25, 36.06], [-12.01, 10.88, 35.94], [-13.43, 10.35, 35.66], [-10.84, 8.34, 35.42], [-9.34, 10.37, 35.31], [-9.19, 14.54, 35.3], [-10.62, 12.44, 35.19], [-7.87, 10.66, 34.95], [-7.86, 12.18, 34.67], [-8.82, 7.34, 34.55], [-7.38, 9.86, 33.73], [-10.81, 8.8, 33.24], [-11.36, 11.3, 33.05], [-8.17, 8.33, 32.3], [-11.01, 9.99, 32.3], [-9.65, 10.1, 31.56], [-12.21, 9.78, 31.36], [-6.85, 9.66, 31.07], [-8.88, 7.34, 30.01], [-10.07, 13.55, 29.83], [-11.53, 13.11, 29.58], [-9.04, 11.05, 29.33], [-7.39, 12.91, 29.37], [-11.37, 11.6, 29.22], [-12.61, 9.47, 29.22], [-9.96, 7.58, 28.89], [-10.05, 9.11, 28.65], [-7.1, 9.79, 28.64], [-5.5, 12.39, 27.72], [-9.22, 11.3, 27.12], [-9.61, 13.78, 26.81], [-6.34, 10.22, 26.42], [-9.55, 12.41, 26.12], [-8.45, 12.36, 25.05], [-10.97, 12.28, 25.42], [-1.89, 5.98, 42.73], [-3.66, 3.35, 42.24], [-4.83, 9.81, 41.82], [-6.29, 9.32, 41.62], [-3.38, 7.24, 41.43], [-2.04, 9.18, 41.32], [-6.17, 7.81, 41.39], [-7.56, 5.82, 41.11], [-4.57, 3.86, 41.12], [-4.52, 5.36, 40.86], [-1.6, 6.26, 40.36], [-3.96, 3.07, 39.88], [-3.5, 7.81, 39.23], [-4.0, 10.35, 39.04], [-0.85, 7.35, 38.28], [-3.66, 9.03, 38.31], [-2.31, 9.15, 37.57], [-4.86, 8.83, 37.37], [-3.66, 2.97, 36.89], [-1.54, 6.47, 36.06], [-6.67, 7.1, 35.94], [-8.09, 6.57, 35.66], [-5.5, 4.57, 35.42], [-4.0, 6.6, 35.31], [-3.85, 10.76, 35.3], [-5.27, 8.66, 35.19], [-2.53, 6.89, 34.95], [-2.52, 8.4, 34.67], [-3.48, 3.57, 34.55], [-2.04, 6.08, 33.73], [-5.47, 5.02, 33.24], [-6.02, 7.52, 33.05], [-2.83, 4.56, 32.3], [-5.66, 6.22, 32.3], [-4.31, 6.32, 31.56], [-6.87, 6.0, 31.36], [-1.68, 5.8, 30.72], [-3.5, 3.49, 29.84], [-4.74, 10.0, 29.65], [-6.12, 9.35, 29.77], [-3.44, 7.45, 29.65], [-1.96, 9.55, 29.48], [-5.8, 7.84, 29.62], [-7.26, 5.97, 29.2], [-4.56, 4.15, 28.94], [-4.4, 5.67, 28.85], [-1.28, 6.58, 28.47], [-4.41, 3.65, 27.49], [-3.3, 7.74, 27.37], [-4.22, 9.65, 26.13], [-1.01, 7.61, 26.45], [-4.37, 8.1, 26.3], [-4.01, 7.22, 25.09], [-5.84, 7.95, 26.71], [-12.58, 13.54, 42.73], [-14.34, 10.91, 42.24], [0.51, 6.04, 41.82], [-0.94, 5.54, 41.62], [1.96, 3.46, 41.43], [3.3, 5.4, 41.32], [-0.83, 4.04, 41.39], [-2.22, 2.04, 41.11], [-15.25, 11.41, 41.12], [0.82, 1.58, 40.86], [-12.29, 13.82, 40.36], [-14.64, 10.63, 39.88], [1.85, 4.04, 39.23], [1.34, 6.58, 39.04], [-11.54, 14.91, 38.28], [1.69, 5.25, 38.31], [3.03, 5.37, 37.57], [0.48, 5.05, 37.37], [-14.35, 10.53, 36.89], [-12.23, 14.03, 36.06], [-1.33, 3.32, 35.94], [-2.75, 2.79, 35.66], [-0.16, 0.79, 35.42], [1.34, 2.82, 35.31], [1.49, 6.98, 35.3], [0.07, 4.88, 35.19], [-13.21, 14.44, 34.95], [2.82, 4.62, 34.67], [-14.17, 11.12, 34.55], [-12.72, 13.64, 33.73], [-0.12, 1.24, 33.24], [-0.68, 3.74, 33.05], [-13.51, 12.11, 32.3], [-0.32, 2.44, 32.3], [1.03, 2.54, 31.56], [-1.52, 2.22, 31.36], [-12.41, 13.35, 30.81], [-14.13, 11.07, 29.94], [0.77, 6.05, 29.9], [-0.66, 5.64, 29.55], [1.91, 3.67, 29.26], [3.45, 5.53, 29.36], [-0.53, 4.18, 29.08], [-1.75, 2.03, 29.21], [-15.15, 11.5, 28.85], [0.88, 1.69, 28.62], [-12.22, 13.9, 28.45], [-14.74, 10.71, 27.59], [1.98, 4.73, 27.12], [1.29, 7.2, 27.08], [-11.5, 14.84, 26.09], [1.74, 5.97, 26.25], [3.0, 6.3, 25.41], [0.46, 5.86, 25.36]], "relaxed_positions_A": [[-12.03, 10.91, 8.35], [-10.02, 15.41, 7.67], [-10.02, 14.18, 9.79], [-12.02, 12.76, 9.9], [-12.02, 11.32, 11.91], [-10.02, 15.56, 11.87], [-10.02, 14.17, 13.89], [-12.02, 12.75, 13.89], [-12.02, 11.33, 15.89], [-14.03, 9.92, 15.89], [-10.02, 14.17, 17.9], [-12.02, 12.75, 17.9], [-11.96, 11.31, 19.92], [-14.06, 10.01, 19.88], [-10.1, 14.38, 21.95], [-11.89, 12.67, 21.98], [-11.8, 11.35, 24.1], [-14.09, 10.31, 23.95], [-4.01, 10.91, 8.35], [-6.01, 9.75, 7.67], [-6.01, 8.52, 9.79], [-8.02, 7.09, 9.9], [-4.01, 11.32, 11.91], [-6.01, 9.89, 11.87], [-6.01, 8.5, 13.89], [-8.01, 7.08, 13.89], [-8.01, 5.67, 15.89], [-6.01, 9.92, 15.89], [-6.01, 8.5, 17.9], [-8.01, 7.08, 17.9], [-4.01, 11.29, 19.94], [-6.05, 9.89, 19.92], [-6.17, 8.39, 21.88], [-8.03, 6.81, 22.12], [-4.08, 10.53, 24.01], [-6.46, 10.1, 23.68], [-8.02, 10.91, 8.35], [-10.02, 9.75, 7.67], [-10.02, 8.52, 9.79], [-8.02, 12.76, 9.9], [-8.01, 11.32, 11.91], [-10.02, 9.89, 11.87], [-10.02, 8.5, 13.89], [-8.01, 12.75, 13.89], [-8.01, 11.33, 15.89], [-10.02, 9.92, 15.89], [-10.02, 8.5, 17.9], [-8.01, 12.75, 17.9], [-8.04, 11.33, 19.84], [-9.97, 9.86, 19.93], [-9.93, 8.38, 21.92], [-8.1, 12.99, 21.63], [-8.4, 11.53, 23.46], [-9.97, 9.69, 23.99], [-4.01, 5.24, 8.35], [-2.01, 9.75, 7.67], [-2.0, 8.52, 9.79], [-4.01, 7.09, 9.9], [-4.01, 5.65, 11.91], [-2.0, 9.89, 11.87], [-2.0, 8.5, 13.89], [-4.01, 7.08, 13.89], [-4.01, 5.67, 15.89], [-6.01, 4.25, 15.89], [-2.0, 8.5, 17.9], [-4.01, 7.08, 17.9], [-4.0, 5.7, 19.9], [-5.98, 4.24, 19.91], [-1.89, 8.46, 21.9], [-4.01, 7.2, 21.86], [-3.81, 5.82, 23.86], [-5.72, 4.22, 23.94], [-12.03, 16.57, 8.35], [2.0, 4.08, 7.67], [2.0, 2.85, 9.79], [-0.0, 1.43, 9.9], [-12.02, 16.99, 11.91], [2.0, 4.22, 11.87], [2.0, 2.83, 13.89], [0.0, 1.42, 13.89], [0.0, 0.0, 15.89], [2.0, 4.25, 15.89], [2.0, 2.83, 17.9], [0.0, 1.42, 17.9], [3.93, 5.69, 19.89], [2.0, 4.2, 19.89], [-13.96, 14.0, 21.81], [-0.11, 1.52, 21.82], [3.64, 5.72, 23.72], [2.16, 3.79, 23.88], [-0.0, 5.24, 8.35], [-2.01, 4.08, 7.67], [-2.0, 2.85, 9.79], [-0.0, 7.09, 9.9], [0.0, 5.65, 11.91], [-2.0, 4.22, 11.87], [-2.0, 2.83, 13.89], [0.0, 7.08, 13.89], [0.0, 5.67, 15.89], [-2.0, 4.25, 15.89], [-2.0, 2.83, 17.9], [0.0, 7.08, 17.9], [-0.01, 5.65, 19.9], [-2.04, 4.26, 19.91], [-2.11, 2.94, 21.99], [0.04, 6.95, 21.97], [0.11, 5.14, 23.76], [-2.07, 4.14, 24.13], [-7.15, 10.09, 42.55], [-8.91, 7.46, 42.06], [-10.09, 13.92, 41.64], [-11.55, 13.43, 41.44], [-8.64, 11.34, 41.25], [-7.3, 13.29, 41.14], [-11.43, 11.92, 41.21], [-12.82, 9.92, 40.93], [-9.83, 7.97, 40.94], [-9.78, 9.47, 40.68], [-6.86, 10.37, 40.18], [-9.22, 7.18, 39.7], [-8.76, 11.92, 39.05], [-9.26, 14.46, 38.86], [-6.11, 11.46, 38.1], [-8.92, 13.14, 38.13], [-7.57, 13.26, 37.39], [-10.12, 12.94, 37.19], [-8.92, 7.08, 36.71], [-6.8, 10.58, 35.88], [-11.93, 11.21, 35.76], [-13.35, 10.68, 35.48], [-10.76, 8.67, 35.24], [-9.26, 10.7, 35.13], [-9.11, 14.87, 35.12], [-10.53, 12.77, 35.01], [-7.79, 10.99, 34.77], [-7.78, 12.51, 34.49], [-8.74, 7.67, 34.37], [-7.3, 10.19, 33.55], [-10.73, 9.13, 33.06], [-11.28, 11.63, 32.87], [-8.08, 8.66, 32.13], [-10.92, 10.32, 32.12], [-9.57, 10.43, 31.38], [-12.12, 10.11, 31.18], [-6.93, 10.02, 30.73], [-8.84, 7.66, 29.93], [-9.93, 14.04, 29.76], [-11.36, 13.5, 29.54], [-8.77, 11.45, 29.18], [-7.21, 13.3, 28.96], [-11.16, 12.02, 29.12], [-12.51, 9.93, 29.03], [-9.76, 8.04, 28.72], [-9.87, 9.59, 28.62], [-6.93, 10.29, 28.3], [-5.05, 13.08, 27.51], [-9.09, 11.45, 26.9], [-9.7, 13.89, 26.79], [-7.83, 9.31, 25.97], [-9.63, 12.59, 26.0], [-8.69, 12.68, 24.79], [-11.1, 12.33, 25.48], [-1.81, 6.31, 42.55], [-3.57, 3.68, 42.06], [-4.75, 10.14, 41.64], [-6.2, 9.65, 41.44], [-3.3, 7.57, 41.25], [-1.96, 9.51, 41.14], [-6.09, 8.14, 41.21], [-7.48, 6.15, 40.93], [-4.48, 4.19, 40.94], [-4.44, 5.69, 40.68], [-1.52, 6.59, 40.18], [-3.87, 3.4, 39.7], [-3.41, 8.14, 39.05], [-3.92, 10.68, 38.86], [-0.77, 7.68, 38.1], [-3.57, 9.36, 38.13], [-2.22, 9.48, 37.39], [-4.78, 9.16, 37.19], [-3.58, 3.3, 36.71], [-1.46, 6.8, 35.88], [-6.59, 7.43, 35.76], [-8.01, 6.9, 35.48], [-5.42, 4.9, 35.24], [-3.92, 6.93, 35.13], [-3.77, 11.09, 35.12], [-5.19, 8.99, 35.01], [-2.44, 7.22, 34.77], [-2.44, 8.73, 34.49], [-3.4, 3.9, 34.37], [-1.95, 6.41, 33.55], [-5.38, 5.35, 33.06], [-5.94, 7.85, 32.87], [-2.74, 4.89, 32.13], [-5.58, 6.55, 32.12], [-4.23, 6.65, 31.38], [-6.78, 6.33, 31.18], [-1.49, 6.11, 30.77], [-3.41, 3.9, 29.6], [-4.68, 10.34, 29.54], [-6.08, 9.73, 29.47], [-3.35, 7.82, 29.38], [-1.91, 9.86, 29.24], [-5.81, 8.22, 29.33], [-7.19, 6.3, 29.01], [-4.51, 4.49, 28.69], [-4.39, 6.02, 28.61], [-1.36, 6.92, 28.49], [-4.36, 3.97, 27.25], [-3.35, 8.21, 27.21], [-4.32, 9.64, 25.54], [-1.09, 8.03, 26.07], [-4.43, 8.19, 26.06], [-3.83, 7.16, 25.07], [-5.85, 7.84, 26.46], [-12.49, 13.87, 42.55], [-14.26, 11.24, 42.06], [0.6, 6.37, 41.64], [-0.86, 5.87, 41.44], [2.05, 3.79, 41.25], [3.39, 5.73, 41.14], [-0.75, 4.37, 41.21], [-2.13, 2.37, 40.93], [-15.17, 11.74, 40.94], [0.9, 1.91, 40.68], [-12.2, 14.15, 40.18], [-14.56, 10.96, 39.7], [1.93, 4.37, 39.05], [1.43, 6.91, 38.86], [-11.46, 15.24, 38.1], [1.77, 5.58, 38.13], [3.12, 5.7, 37.39], [0.56, 5.39, 37.19], [-14.27, 10.86, 36.71], [-12.14, 14.36, 35.88], [-1.24, 3.65, 35.76], [-2.66, 3.12, 35.48], [-0.07, 1.12, 35.24], [1.43, 3.15, 35.13], [1.58, 7.31, 35.12], [0.15, 5.21, 35.01], [-13.13, 14.77, 34.77], [2.91, 4.95, 34.49], [-14.08, 11.45, 34.37], [-12.64, 13.97, 33.55], [-0.04, 1.57, 33.06], [-0.6, 4.07, 32.87], [-13.43, 12.44, 32.13], [-0.24, 2.77, 32.12], [1.11, 2.87, 31.38], [-1.44, 2.55, 31.18], [-12.17, 13.66, 30.83], [-14.02, 11.52, 29.74], [0.83, 6.49, 29.75], [-0.62, 6.03, 29.5], [1.92, 4.09, 29.11], [3.56, 5.97, 29.1], [-0.45, 4.57, 29.02], [-1.72, 2.42, 28.99], [-15.03, 11.93, 28.63], [1.03, 2.11, 28.35], [-12.13, 14.31, 28.47], [-14.61, 11.07, 27.41], [1.91, 4.91, 27.02], [1.41, 7.42, 26.97], [-11.54, 15.08, 26.11], [1.76, 6.17, 26.16], [3.06, 6.36, 25.34], [0.51, 6.09, 25.23]], "largest_force_eV_per_A": 0.072}, "notes_on_the_results": {"warnings": ["The joined cell has rearranged, moving an atom of O in BiPO₄ by 2.8 Å, and another search could end elsewhere.", "Another arrangement ties with the reported one, so its values could have come first.", "The comparison with measurements was made on an earlier build than this pair's runs, and wasn't repeated on theirs.", "The comparison with measurements had no search of the whole zone, and took every spin–orbit shift from r²SCAN, so it doesn't test how the edges of BiPO₄ are found here."]}, "run_times": ["structure search with the learned potential PET-MAD and D3 (270 atoms): 1,815 s on 16 vCPUs (AMD EPYC).", "r²SCAN+rVV10 potentials and edges of a bulk crystal in our DFT code, 2 runs (2 to 18 atoms): 4 to 7 s each on 16 vCPUs (AMD EPYC).", "HSE06 band edges of a bulk crystal in our DFT code, 2 runs (2 to 18 atoms): 6 to 23 s each on 16 vCPUs (AMD EPYC).", "r²SCAN+rVV10 relaxation of a slab in our DFT code, 3 runs (108 to 270 atoms): 46 to 2,437 s each on 16 vCPUs (AMD EPYC, Intel Xeon).", "r²SCAN+rVV10 single point of a slab in our DFT code (270 atoms): 510 s on 60 vCPUs (Intel Xeon).", "r²SCAN+rVV10 single point of a slab in our DFT code, 2 runs (108 to 162 atoms): 70 to 114 s each on 16 vCPUs (AMD EPYC).", "structure search with the learned potential PET-MAD and D3 (270 atoms): 1,335 s on 16 vCPUs (AMD EPYC).", "r²SCAN+rVV10 single point of a slab in our DFT code, 3 runs (270 atoms): 237 to 537 s each on 32 vCPUs (AMD EPYC, Intel Xeon).", "r²SCAN+rVV10 single point of a slab in our DFT code (108 atoms): 104 s on 8 vCPUs (AMD EPYC).", "r²SCAN+rVV10 single point of a slab in our DFT code, 3 runs (162 atoms): 104 to 111 s each on 16 vCPUs (AMD EPYC).", "potentials and band edges of a bulk crystal in our DFT code, in r²SCAN+rVV10, 2 runs (2 to 18 atoms): 7 to 11 s each on 16 vCPUs (AMD EPYC, Intel Xeon).", "r²SCAN+rVV10 relaxation of a slab in our DFT code, 2 runs (270 atoms): 821 to 2,759 s each on 32 vCPUs (AMD EPYC, Intel Xeon).", "r²SCAN+rVV10 relaxation of a slab in our DFT code, 2 runs (162 atoms): 114 to 117 s each on 16 vCPUs (AMD EPYC).", "energies of bare slabs, with their faces cut and relaxed, in the learned potential PET-MAD with D3, 2 runs (162 atoms): 91 s each on 4 vCPUs (Intel Xeon).", "HSE06 band edges of AlAs, at listed points and over the zone, in our DFT code (2 atoms): 8 s on 16 vCPUs (AMD EPYC).", "HSE06 band edges of BiPO₄, at listed points and over the zone, in our DFT code (18 atoms): 28 s on 16 vCPUs (AMD EPYC).", "HSE06 band edges of BiPO₄ over the zone, without and with spin–orbit coupling, each started from r²SCAN, in our DFT code (18 atoms): 442 s on 16 vCPUs (Intel Xeon)."]}